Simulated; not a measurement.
{"material": "I4/mmm OsAl₂(001) on Pnma BiF₃(010)", "family": "junctions of semiconductors and insulators", "design": {"substrate": "BiF3", "film": "OsAl2", "fit": 1}, "method": "One abrupt interface between two stoichiometric slabs in vacuum, at 0 K, with the film strained to the substrate. Indices are on the axes of each space group's standard setting. Each crystal was relaxed beforehand in r²SCAN+rVV10 in VASP. The learned potential PET-MAD ranked its faces and endings, and with D3 chose the arrangement, and but for magnetic metals and some other magnets set the film's thinning and inner displacements and each slab's far face, which DFT holds as they are. r²SCAN+rVV10 in our DFT code (PAW, 480 eV, dipole correction) relaxed up to 6 Å on each side of the interface, and the same atoms of each slab alone, for up to three pairs of endings. The values are those of the pair with the highest work of separation less the cost of its two cuts, which is the potential's less what the bare slabs gain in DFT. Band edges are those of the unstrained bulk crystals in HSE06, plus any spin–orbit shift, lined up by the atoms' potentials in each slab's middle, and followed to the interface along any field there. The spin–orbit shifts of BiF₃ are HSE06's own, on that build. They're how far the whole zone's edges move, against the mean potential, when the coupling is turned on. The spin–orbit shifts of OsAl₂ are from r²SCAN in VASP.", "check_against_measurements": {"summary": "The valence offsets were compared with published measurements on 103 pairs, whatever face was measured, and the conduction offsets on 40, many of them derived from measured gaps. They were 0.91 and 0.93 eV off (root mean square). Half of the valence offsets were within 0.38 eV, but 19 missed by over 1 eV, and the worst by 3.9 eV. Sorted afterwards, those with a face that is said to be made neutral by a partly filled plane, or with a warning of a field, did no better than predicting no change, and those with a gap of over 6 eV were about 1.2 eV off. The work and the dipole are unchecked. About a fifth of the library was added after this comparison: most of its magnets, ordered alloys and semimetals, every crystal of over 24 atoms, and those with Pr, Nd or a noble gas.", "properties": {"valence offset": {"bar": "missed, with a mean error in a change of 0.92 eV, against a bar of 0.35 and 1.76 for predicting no change", "least_change_taken_as_resolved": "0.95 eV"}, "conduction offset": {"bar": "missed, with a mean error in a change of 0.70 eV, against a bar of 0.35 and 1.42 for predicting no change", "least_change_taken_as_resolved": "0.95 eV"}}}, "known_limit": "Our DFT code often warns that a k-mesh, which is shifted off Γ, lacks the crystal's symmetry. For 107 bulk crystals with that warning, the HSE06 gaps were within 0.1 eV of VASP's. Its effect on the slabs is untested.", "warnings": ["Nothing tests how far the two crystals would react in time, or whether this interface could be grown. Other faces, endings or oxygen contents can give very different values."], "caution": "Some of these results are doubtful; see the notes after them.", "substrate": {"formula": "BiF3", "space_group": "Pnma", "lattice_lengths_A": [6.781, 7.146, 4.369], "face": "(010)", "cells_in_the_ending": 1, "outer_planes_before_relaxing": "F₂, Bi₂F₂ at 1.3 Å, F₂ at 2.6 Å", "on_the_relaxed_bare_face": "each element's outermost atom lies at a depth of 0.0 Å for F and 1.3 Å for Bi", "hse06_gap_eV": 5.42, "r2scan_rvv10_gap_without_spin_orbit_coupling_eV": 5.67, "spin_orbit_coupling_included": true, "bare_ionisation_energy_eV": 9.5, "bare_electron_affinity_eV": 4.09}, "film": {"formula": "OsAl2", "space_group": "I4/mmm", "lattice_lengths_A": [3.149, 3.149, 8.285], "face": "(001)", "cells_in_the_ending": 1, "outer_planes_before_relaxing": "Al, Os at 1.3 Å, Al at 2.7 Å", "on_the_relaxed_bare_face": "each element's outermost atom lies at a depth of 0.0 Å for Al and 1.4 Å for Os", "note": "The lattice lengths are the unstrained crystal's, and the bare levels the strained film's.", "hse06_gap_eV": 0.99, "r2scan_rvv10_gap_without_spin_orbit_coupling_eV": 0.5, "spin_orbit_coupling_included": true, "bare_ionisation_energy_eV": 3.9, "bare_electron_affinity_eV": 2.9}, "fit": "6 cells of OsAl₂(001) on 2 of BiF₃(010), with [1-10] along [001], in 59.3 Å² and 204 atoms; the film is strained by +1.5% and −1.9% in the plane and +0.5% along its normal", "values": {"valence_offset_eV": 5.14, "conduction_offset_eV": 0.72, "work_of_separation_J_per_m2": 2.22, "shortest_distance_across_A": 1.75, "interface_dipole_eV": -0.47, "alignment": "staggered (type II), with the lower conduction edge in BiF₃ and the higher valence edge in OsAl₂"}, "standard_errors": {}, "definitions": {"valence_offset_eV": "The film's valence edge less the substrate's.", "conduction_offset_eV": "The film's conduction edge less the substrate's.", "work_of_separation_J_per_m2": "The energy to part the interface into two relaxed slabs, with the film still strained.", "shortest_distance_across_A": "The shortest distance between an atom of the substrate and one of the film.", "interface_dipole_eV": "How far joining raises the film's levels against the substrate's, from where a common vacuum level puts them."}, "search": ["the learned potential PET-MAD, with D3's dispersion, relaxed 32 placings, and has a work of separation of 2.22 J/m² for this one", "BiF₃ ends, before relaxing and in one cell of its face, in F₂, Bi₂F₂ at 1.3 Å, F₂ at 2.6 Å", "OsAl₂ ends, before relaxing and in one cell of its face, in Al, Os at 1.3 Å, Al at 2.7 Å"], "other_endings": [], "bonding": "shortest distance across 1.75 Å (Al–F, the film's atom first); contacts within 1.17 times their covalent radii and 0.7 Å of both atoms' shortest: Al–F 8.4 per nm² at 1.75–1.80 Å, Al–Bi 3.4 per nm² at 2.79–3.02 Å, Os–Bi 1.7 per nm² at 3.27 Å", "structure": {"cell_A": [[4.369, 0.0, 0.0], [0.0, 13.561, 0.0], [0.0, 0.0, 60.48]], "symbols": "F F Bi Bi F F F F F F Bi Bi F F F F F F Bi Bi F F F F F F Bi Bi F F F F F F Bi Bi F F F F F F Bi Bi F F F F F F Bi Bi F F F F F F Bi Bi F F F F F F Bi Bi F F F F F F Bi Bi F F F F F F Bi Bi F F F F F F Bi Bi F F F F Al Os Al Al Os Al Al Os Al Al Os Al Al Os Al Al Os Al Al Os Al Al Os Al Al Os Al Al Os Al Al Os Al Al Os Al Al Os Al Al Os Al Al Os Al Al Os Al Al Os Al Al Os Al Al Os Al Al Os Al Al Os Al Al Os Al Al Os Al Al Os Al Al Os Al Al Os Al Al Os Al Al Os Al Al Os Al Al Os Al Al Os Al Al Os Al Al Os Al Al Os Al Al Os Al Al Os Al", "substrate_atoms": 96, "positions_from_the_learned_potential_A": [[2.68, 4.44, 7.11], [3.87, 1.04, 7.11], [3.96, 5.99, 8.39], [2.58, 2.6, 8.4], [0.31, 3.41, 8.45], [1.88, 0.02, 8.45], [3.91, 1.08, 9.74], [2.64, 4.47, 9.73], [0.41, 5.68, 10.71], [1.77, 2.29, 10.7], [0.29, 0.84, 12.01], [1.88, 4.24, 12.01], [4.07, 3.29, 12.01], [2.48, 6.68, 12.01], [1.76, 2.28, 13.32], [0.43, 5.67, 13.32], [2.61, 4.5, 14.29], [3.94, 1.11, 14.29], [4.07, 5.9, 15.59], [2.48, 2.51, 15.59], [0.3, 3.49, 15.59], [1.88, 0.1, 15.59], [3.94, 1.11, 16.9], [2.61, 4.5, 16.9], [0.43, 5.67, 17.87], [1.76, 2.28, 17.87], [0.3, 0.88, 19.17], [1.89, 4.27, 19.17], [4.07, 3.29, 19.17], [2.48, 6.68, 19.17], [1.76, 2.28, 20.47], [0.43, 5.67, 20.47], [2.61, 4.5, 21.44], [3.94, 1.11, 21.44], [4.03, 5.8, 22.64], [2.41, 2.39, 22.8], [0.11, 3.44, 22.86], [1.85, 0.13, 22.54], [3.82, 0.96, 23.99], [2.29, 4.69, 23.92], [4.08, 5.65, 25.49], [1.74, 2.49, 25.1], [1.02, 0.98, 28.03], [2.14, 4.39, 26.13], [3.83, 3.28, 26.5], [1.83, 7.15, 25.76], [1.29, 3.38, 28.25], [3.29, 5.61, 28.2], [2.68, 11.22, 7.11], [3.87, 7.82, 7.11], [3.96, 12.77, 8.39], [2.58, 9.38, 8.4], [0.31, 10.19, 8.45], [1.88, 6.8, 8.45], [3.91, 7.86, 9.74], [2.64, 11.25, 9.73], [0.41, 12.46, 10.71], [1.77, 9.07, 10.7], [0.29, 7.62, 12.01], [1.88, 11.02, 12.01], [4.07, 10.07, 12.01], [2.48, 13.46, 12.01], [1.76, 9.06, 13.32], [0.43, 12.45, 13.32], [2.61, 11.28, 14.29], [3.94, 7.89, 14.29], [4.07, 12.68, 15.59], [2.48, 9.29, 15.59], [0.3, 10.27, 15.59], [1.88, 6.88, 15.59], [3.94, 7.89, 16.9], [2.61, 11.28, 16.9], [0.43, 12.45, 17.87], [1.76, 9.06, 17.87], [0.3, 7.66, 19.17], [1.89, 11.05, 19.17], [4.07, 10.07, 19.17], [2.48, 13.46, 19.17], [1.76, 9.06, 20.47], [0.43, 12.45, 20.47], [2.61, 11.28, 21.44], [3.94, 7.89, 21.44], [4.18, 12.73, 22.7], [2.5, 9.26, 22.63], [0.2, 10.19, 22.74], [1.99, 6.9, 22.62], [4.22, 7.83, 24.04], [3.05, 9.6, 25.23], [2.24, 11.61, 23.96], [0.91, 9.79, 26.53], [4.12, 7.8, 26.26], [2.27, 11.43, 26.13], [3.16, 10.04, 28.18], [0.21, 12.17, 25.45], [1.12, 7.66, 28.27], [0.97, 12.09, 28.23], [1.1, 5.52, 53.37], [3.28, 5.52, 52.05], [1.1, 5.52, 50.73], [3.28, 5.52, 49.24], [1.1, 5.52, 47.94], [3.28, 5.52, 46.59], [1.1, 5.52, 45.12], [3.28, 5.52, 43.77], [1.1, 5.52, 42.43], [3.28, 5.52, 40.95], [1.1, 5.52, 39.61], [3.28, 5.52, 38.27], [1.1, 5.52, 36.79], [3.28, 5.52, 35.45], [1.1, 5.51, 34.13], [3.29, 5.53, 32.65], [1.11, 5.54, 31.39], [3.29, 5.58, 29.95], [1.1, 10.04, 53.37], [3.28, 10.04, 52.05], [1.1, 10.04, 50.73], [3.28, 10.04, 49.24], [1.1, 10.04, 47.94], [3.28, 10.04, 46.59], [1.1, 10.04, 45.12], [3.28, 10.04, 43.77], [1.1, 10.04, 42.43], [3.28, 10.04, 40.95], [1.1, 10.04, 39.61], [3.28, 10.04, 38.27], [1.1, 10.04, 36.79], [3.28, 10.04, 35.45], [1.09, 10.04, 34.13], [3.27, 10.04, 32.64], [1.08, 10.03, 31.38], [3.25, 10.0, 29.93], [3.29, 7.78, 53.37], [1.1, 7.78, 52.05], [3.28, 7.78, 50.73], [1.1, 7.78, 49.24], [3.28, 7.78, 47.94], [1.1, 7.78, 46.59], [3.28, 7.78, 45.12], [1.1, 7.78, 43.77], [3.28, 7.78, 42.43], [1.1, 7.78, 40.95], [3.28, 7.78, 39.61], [1.1, 7.78, 38.27], [3.28, 7.78, 36.79], [1.1, 7.78, 35.45], [3.28, 7.78, 34.14], [1.1, 7.78, 32.65], [3.28, 7.78, 31.39], [1.1, 7.77, 29.99], [1.1, 1.0, 53.37], [3.28, 1.0, 52.05], [1.1, 1.0, 50.73], [3.28, 1.0, 49.24], [1.1, 1.0, 47.94], [3.28, 1.0, 46.59], [1.1, 1.0, 45.12], [3.28, 1.0, 43.77], [1.1, 1.0, 42.43], [3.28, 1.0, 40.95], [1.1, 1.0, 39.61], [3.28, 1.0, 38.27], [1.1, 1.0, 36.79], [3.28, 1.0, 35.45], [1.09, 0.99, 34.13], [3.28, 1.0, 32.57], [1.1, 1.0, 31.22], [3.27, 0.99, 29.89], [3.29, 12.3, 53.37], [1.1, 12.3, 52.05], [3.28, 12.3, 50.73], [1.1, 12.3, 49.24], [3.28, 12.3, 47.94], [1.1, 12.3, 46.59], [3.28, 12.3, 45.12], [1.1, 12.3, 43.77], [3.28, 12.3, 42.43], [1.1, 12.3, 40.95], [3.28, 12.3, 39.61], [1.1, 12.3, 38.27], [3.28, 12.3, 36.79], [1.1, 12.3, 35.45], [3.28, 12.31, 34.12], [1.09, 12.31, 32.63], [3.27, 12.29, 31.37], [1.06, 12.13, 30.0], [3.29, 3.26, 53.37], [1.1, 3.26, 52.05], [3.28, 3.26, 50.73], [1.1, 3.26, 49.24], [3.28, 3.26, 47.94], [1.1, 3.26, 46.59], [3.28, 3.26, 45.12], [1.1, 3.26, 43.77], [3.28, 3.26, 42.43], [1.1, 3.26, 40.95], [3.28, 3.26, 39.61], [1.1, 3.26, 38.27], [3.28, 3.26, 36.79], [1.1, 3.26, 35.45], [3.29, 3.24, 34.12], [1.11, 3.25, 32.63], [3.3, 3.27, 31.37], [1.12, 3.42, 30.0]], "relaxed_positions_A": [[2.68, 4.44, 7.11], [3.87, 1.04, 7.11], [3.96, 5.99, 8.39], [2.58, 2.6, 8.4], [0.31, 3.41, 8.45], [1.88, 0.02, 8.45], [3.91, 1.08, 9.74], [2.64, 4.47, 9.73], [0.41, 5.68, 10.71], [1.77, 2.29, 10.7], [0.29, 0.84, 12.01], [1.88, 4.24, 12.01], [4.07, 3.29, 12.01], [2.48, 6.68, 12.01], [1.76, 2.28, 13.32], [0.43, 5.67, 13.32], [2.61, 4.5, 14.29], [3.94, 1.11, 14.29], [4.07, 5.9, 15.59], [2.48, 2.51, 15.59], [0.3, 3.49, 15.59], [1.88, 0.1, 15.59], [3.94, 1.11, 16.9], [2.61, 4.5, 16.9], [0.43, 5.67, 17.87], [1.76, 2.28, 17.87], [0.3, 0.88, 19.17], [1.89, 4.27, 19.17], [4.07, 3.29, 19.17], [2.48, 6.68, 19.17], [1.76, 2.28, 20.47], [0.43, 5.67, 20.47], [2.61, 4.5, 21.44], [3.94, 1.11, 21.44], [3.98, 5.84, 22.7], [2.43, 2.42, 22.86], [0.1, 3.46, 22.89], [1.85, 0.15, 22.62], [3.85, 1.02, 23.99], [2.25, 4.69, 23.89], [4.02, 5.67, 25.37], [1.77, 2.49, 25.06], [0.83, 0.9, 27.88], [2.12, 4.38, 26.14], [3.88, 3.33, 26.35], [1.77, 7.1, 25.74], [1.3, 3.31, 28.14], [3.25, 5.61, 28.04], [2.68, 11.22, 7.11], [3.87, 7.82, 7.11], [3.96, 12.77, 8.39], [2.58, 9.38, 8.4], [0.31, 10.19, 8.45], [1.88, 6.8, 8.45], [3.91, 7.86, 9.74], [2.64, 11.25, 9.73], [0.41, 12.46, 10.71], [1.77, 9.07, 10.7], [0.29, 7.62, 12.01], [1.88, 11.02, 12.01], [4.07, 10.07, 12.01], [2.48, 13.46, 12.01], [1.76, 9.06, 13.32], [0.43, 12.45, 13.32], [2.61, 11.28, 14.29], [3.94, 7.89, 14.29], [4.07, 12.68, 15.59], [2.48, 9.29, 15.59], [0.3, 10.27, 15.59], [1.88, 6.88, 15.59], [3.94, 7.89, 16.9], [2.61, 11.28, 16.9], [0.43, 12.45, 17.87], [1.76, 9.06, 17.87], [0.3, 7.66, 19.17], [1.89, 11.05, 19.17], [4.07, 10.07, 19.17], [2.48, 13.46, 19.17], [1.76, 9.06, 20.47], [0.43, 12.45, 20.47], [2.61, 11.28, 21.44], [3.94, 7.89, 21.44], [4.16, 12.76, 22.77], [2.57, 9.31, 22.69], [0.26, 10.22, 22.77], [1.99, 6.92, 22.64], [4.19, 7.86, 24.0], [2.83, 9.5, 25.16], [2.39, 11.57, 23.93], [0.71, 9.86, 26.37], [4.09, 7.79, 26.27], [2.2, 11.39, 26.17], [3.04, 9.9, 28.05], [0.3, 12.2, 25.29], [1.09, 7.66, 28.16], [0.84, 11.99, 28.1], [1.04, 5.45, 53.3], [3.22, 5.45, 51.98], [1.03, 5.45, 50.65], [3.22, 5.45, 49.17], [1.03, 5.45, 47.86], [3.22, 5.45, 46.52], [1.03, 5.45, 45.04], [3.22, 5.45, 43.7], [1.03, 5.45, 42.36], [3.22, 5.45, 40.88], [1.03, 5.45, 39.54], [3.22, 5.45, 38.19], [1.03, 5.45, 36.72], [3.22, 5.45, 35.37], [1.04, 5.45, 34.03], [3.22, 5.46, 32.56], [1.04, 5.47, 31.29], [3.24, 5.5, 29.84], [1.04, 9.97, 53.3], [3.22, 9.97, 51.98], [1.03, 9.97, 50.65], [3.22, 9.97, 49.17], [1.03, 9.97, 47.86], [3.22, 9.97, 46.52], [1.03, 9.97, 45.04], [3.22, 9.97, 43.7], [1.03, 9.97, 42.36], [3.22, 9.97, 40.88], [1.03, 9.97, 39.54], [3.22, 9.97, 38.19], [1.03, 9.97, 36.72], [3.22, 9.97, 35.37], [1.03, 9.97, 34.03], [3.21, 9.97, 32.56], [1.02, 9.94, 31.3], [3.19, 9.92, 29.83], [3.22, 7.71, 53.3], [1.04, 7.71, 51.98], [3.22, 7.71, 50.65], [1.03, 7.71, 49.17], [3.22, 7.71, 47.86], [1.03, 7.71, 46.52], [3.22, 7.71, 45.04], [1.03, 7.71, 43.7], [3.22, 7.71, 42.36], [1.03, 7.71, 40.88], [3.22, 7.71, 39.54], [1.03, 7.71, 38.19], [3.22, 7.71, 36.72], [1.03, 7.71, 35.37], [3.22, 7.71, 34.03], [1.03, 7.7, 32.58], [3.22, 7.71, 31.27], [1.04, 7.71, 29.91], [1.04, 0.93, 53.3], [3.22, 0.93, 51.98], [1.03, 0.93, 50.65], [3.22, 0.93, 49.17], [1.03, 0.93, 47.86], [3.22, 0.93, 46.52], [1.03, 0.93, 45.04], [3.22, 0.93, 43.7], [1.03, 0.93, 42.36], [3.22, 0.93, 40.88], [1.03, 0.93, 39.54], [3.22, 0.93, 38.19], [1.03, 0.93, 36.72], [3.22, 0.93, 35.37], [1.03, 0.93, 34.02], [3.21, 0.93, 32.48], [1.02, 0.92, 31.14], [3.17, 0.92, 29.79], [3.22, 12.23, 53.3], [1.04, 12.23, 51.98], [3.22, 12.23, 50.65], [1.03, 12.23, 49.17], [3.22, 12.23, 47.86], [1.03, 12.23, 46.52], [3.22, 12.23, 45.04], [1.03, 12.23, 43.7], [3.22, 12.23, 42.36], [1.03, 12.23, 40.88], [3.22, 12.23, 39.54], [1.03, 12.23, 38.19], [3.22, 12.23, 36.72], [1.03, 12.23, 35.37], [3.21, 12.24, 34.01], [1.02, 12.24, 32.54], [3.2, 12.21, 31.24], [1.01, 12.03, 29.89], [3.22, 3.19, 53.3], [1.04, 3.19, 51.98], [3.22, 3.19, 50.65], [1.03, 3.19, 49.17], [3.22, 3.19, 47.86], [1.03, 3.19, 46.52], [3.22, 3.19, 45.04], [1.03, 3.19, 43.7], [3.22, 3.19, 42.36], [1.03, 3.19, 40.88], [3.22, 3.19, 39.54], [1.03, 3.19, 38.19], [3.22, 3.19, 36.72], [1.03, 3.19, 35.37], [3.22, 3.18, 34.01], [1.04, 3.17, 32.54], [3.23, 3.21, 31.25], [1.06, 3.36, 29.9]], "largest_force_eV_per_A": 0.076}, "notes_on_the_results": {"warnings": ["The slab of OsAl₂ carries a field, by which its levels are put 0.27 eV higher at the interface than in its middle. The values are less sure for that.", "Alone, the slab of OsAl₂ has states deep in its gap, as a face that isn't fully reconstructed does. Its bare levels, the dipole and the work may therefore be far from a real surface's, and so may the line-up where the crystals hardly bond.", "The joined cell has next to no gap in r²SCAN, so the offsets depend on how the states there are filled.", "The joined cell has rearranged, moving an atom of F in BiF₃ by 2.7 Å, and another search could end elsewhere.", "The crystals have begun to react or mix, and the values include that. These atoms have lost at least half of their shortest bonds to their own crystal, and are bonded to the other: 1 Bi of BiF₃ (from F to Al) and 1 F of BiF₃ (from Bi to Al).", "The comparison with measurements had no search of the whole zone, and took every spin–orbit shift from r²SCAN, so it doesn't test how the edges of BiF₃ and OsAl₂ are found here."]}, "run_times": ["structure search with the learned potential PET-MAD and D3 (204 atoms): 1,013 s on 16 vCPUs (AMD EPYC).", "r²SCAN+rVV10 potentials and edges of a bulk crystal in our DFT code, 2 runs (3 to 16 atoms): 3 to 6 s each on 16 vCPUs (AMD EPYC).", "HSE06 band edges of a bulk crystal in our DFT code, 2 runs (3 to 16 atoms): 5 to 12 s each on 16 vCPUs (AMD EPYC, Intel Xeon).", "r²SCAN+rVV10 relaxation of a slab in our DFT code, 3 runs (96 to 204 atoms): 131 to 1,438 s each on 16 vCPUs (AMD EPYC, Intel Xeon).", "r²SCAN+rVV10 single point of a slab in our DFT code, 3 runs (96 to 204 atoms): 34 to 330 s each on 16 vCPUs (AMD EPYC).", "HSE06 band edges of BiF₃, at listed points and over the zone, in our DFT code (16 atoms): 13 s on 16 vCPUs (AMD EPYC).", "HSE06 band edges of BiF₃ over the zone, without and with spin–orbit coupling, each started from r²SCAN, in our DFT code (16 atoms): 72 s on 16 vCPUs (Intel Xeon).", "HSE06 band edges of OsAl₂, at listed points and over the zone, in our DFT code (3 atoms): 11 s on 16 vCPUs (AMD EPYC)."]}